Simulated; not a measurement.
{"formula": "FrCeSe2", "space_group": "R-3m", "property": "Bader charges", "method": {"name": "r²SCAN+rVV10, with Bader's analysis of the density", "program": "our DFT code", "known_error": "In our tests on over 100 crystals, our DFT code's and VASP's mean charges of an element differed by 0.01 e in the median, and by about 0.3 e at most, in perchlorates, where our DFT code's match a calculation with all the electrons."}, "notes": ["A Bader charge is not an oxidation state: in a salt it's usually smaller, and in an alloy it also counts how the atoms share the space.", "Our own script averages the atoms' charges, and gives any maximum of the density on a bond between two like atoms of a non-metal or metalloid to those atoms.", "The values leave out spin–orbit coupling.", "The remaining notes are on the crystal's structure and ground state.", "Nearly all the compounds of Fr from which the hull is built are copies of like elements' compounds, so a missing competing phase is likelier than usual.", "r²SCAN leaves the 4f electron of trivalent Ce at the Fermi level, which can make an insulator a metal. A partly filled 4f shell has several states in r²SCAN, and a calculation can end in one that is up to 0.1 eV per atom above the lowest.", "r²SCAN+rVV10 can choose the wrong magnetic order, or give one to a crystal that really has none."], "caution": "The crystal's structure or ground state is in some doubt; see the notes after the results.", "values": {"mean_charges_e": {"Fr": 0.78, "Ce": 1.82, "Se": -1.3}, "mean_basin_volumes_Å3": {"Fr": 42.6, "Ce": 21.8, "Se": 39.4}}, "structure": {"cell": {"a": 4.417, "c": 25.431}, "sites": [["Fr", "3a", 0, 0, 0], ["Ce", "3b", 0, 0, 0.5], ["Se", "6c", 0, 0, 0.229]], "relaxed_in": "r²SCAN+rVV10", "starting_structure": "a guess, made by putting other elements into another crystal's structure, with its cell estimated from like compounds, by learned potentials and a fit to DFT's volumes"}, "ground_state": {"method": "r²SCAN+rVV10", "program": "our DFT code", "energy_above_hull_meV_per_atom": 0, "magnetic_order": "antiferromagnetic", "kind_of_order_is_decided_in_this_method": false}, "notes_on_the_results": {"notes": ["The remaining notes are on the crystal's structure and ground state.", "The magnetic order is undecided, since the lowest states are too close to rank with confidence.", "The gap depends on the order: in r²SCAN+rVV10 and on the same k-points, another state, with a net moment of 1.0 μB per formula unit, has a gap that is 0.07 eV narrower.", "Beside the open 4f shell of trivalent Ce, the gap in r²SCAN+rVV10 usually opens at the 4f levels, and one of this size was typically a third of HSE06's in our tests."]}, "run_times": {"this_property": ["Our DFT code, r²SCAN+rVV10 single point with Bader charges (8 atoms, 196 k-points, spin-polarised): 39 s on 16 vCPUs (AMD EPYC)."]}}